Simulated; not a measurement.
{"formula": "Ba3MgPtO6", "space_group": "R-3c", "property": "phonon spectrum", "method": {"name": "harmonic phonons by finite displacements in r²SCAN", "program": "The DFT code for the forces and phonopy 4.13 for the interpolation, with our own scripts for the force constants and sums", "known_error": "In our tests of r²SCAN on insulators without moments, the highest optical frequency at Γ, without any longitudinal shift, was typically 1.3% from the measured one (91 crystals) and the entropy at 298 K 1.2% (62), with nine in ten within about 6 and 4%, but one soft polar mode was 30% too low."}, "notes": ["The force constants are from frozen waves at 4 distinct wavevectors, on a superlattice that is at least 13 Å across.", "The LO–TO splitting is from Born charges and ε∞ found by perturbation theory with r²SCAN.", "The optical frequencies at Γ are without the shift of the longitudinal modes.", "The sums over the modes are given whether or not the crystal survives to each temperature, and leave out anharmonicity and thermal expansion.", "An instability between the calculated wavevectors could be missed, as could a weak one to a uniform strain.", "The Debye temperature is that of a Debye spectrum with the same mean frequency, and can lie far from the usual one, which rests on the sound waves.", "The dispersion's lines are in the reciprocal axes of the conventional cell, and run from Γ up to the wave that doubles the primitive cell. A point with * is interpolated, which is least sure for the lowest branches, and can make a real mode imaginary. At ζ = 0 the longitudinal modes have their shift for that direction.", "Wavevectors q are in the reciprocal axes of the conventional cell.", "The values leave out spin–orbit coupling.", "The remaining notes are on the crystal's structure and ground state.", "In our tests on compounds of Rh, Ir, Pd, Pt or Au with oxygen or a halogen, the gap in r²SCAN was typically 30 to 50% narrower than HSE06's, which may itself be too wide.", "With spin–orbit coupling a gap in r²SCAN is usually too narrow, so it needn't be nearer the real one than the gap without."], "values": {"has_imaginary_modes": false, "highest_frequency_cm-1": 618, "optical_frequencies_at_gamma_cm-1": [86, 91, 91, 92, 92, 92, 92, 106, 114, 114, 116, 116, 133, 135, 135, 135, 141, 141, 149, 149, 170, 197, 197, 201, 203, 216, 216, 254, 254, 273, 277, 277, 284, 297, 298, 298, 328, 332, 332, 335, 335, 359, 370, 370, 372, 372, 384, 384, 392, 408, 455, 495, 495, 498, 534, 542, 542, 557, 557, 577, 577, 594, 601], "highest_longitudinal_frequency_at_gamma_cm-1": 618, "frequencies_at_zone_boundary_cm-1": {"q = (1/2, 0, 1/2)": [59, 59, 69, 69, 88, 88, 94, 94, 103, 103, 106, 106, 114, 114, 116, 116, 128, 128, 140, 140, 152, 152, 161, 161, 196, 196, 201, 201, 205, 205, 263, 263, 265, 265, 282, 282, 310, 310, 320, 320, 330, 330, 339, 339, 361, 361, 369, 369, 381, 381, 392, 392, 436, 436, 513, 513, 515, 515, 546, 546, 570, 570, 590, 590, 602, 602], "q = (0, 1/2, 1)": [64, 67, 74, 79, 83, 85, 90, 91, 92, 101, 104, 104, 114, 115, 119, 128, 135, 137, 138, 140, 143, 154, 158, 170, 175, 179, 198, 202, 213, 233, 252, 256, 276, 277, 278, 286, 294, 301, 307, 313, 328, 332, 342, 349, 350, 354, 373, 383, 386, 390, 397, 401, 412, 439, 497, 500, 508, 540, 552, 554, 566, 579, 579, 595, 599, 607], "q = (0, 0, 3/2)": [82, 82, 82, 82, 84, 84, 102, 102, 102, 102, 110, 110, 110, 110, 124, 124, 131, 131, 138, 138, 138, 138, 154, 154, 184, 184, 201, 201, 201, 201, 261, 261, 261, 261, 291, 291, 317, 317, 317, 317, 327, 327, 343, 343, 343, 343, 366, 366, 388, 388, 388, 388, 433, 433, 532, 532, 532, 532, 535, 535, 578, 578, 578, 578, 605, 605]}, "dispersion_cm-1": {"(ζ, 0, 0)": {"ζ = 0": [0, 0, 0, 86, 91, 91, 92, 92, 92, 92, 106, 114, 114, 116, 116, 133, 135, 135, 141, 141, 143, 149, 170, 188, 197, 197, 201, 203, 216, 216, 254, 255, 273, 277, 277, 284, 297, 298, 301, 328, 333, 335, 335, 351, 359, 370, 370, 371, 372, 384, 392, 405, 408, 455, 495, 498, 498, 534, 542, 557, 557, 577, 577, 594, 601, 618], "ζ = 3/4*": [60, 67, 74, 74, 81, 87, 92, 97, 97, 99, 109, 110, 112, 122, 122, 126, 126, 130, 133, 141, 142, 150, 167, 171, 178, 183, 190, 200, 217, 227, 253, 255, 276, 278, 283, 285, 291, 296, 301, 321, 321, 329, 347, 347, 359, 361, 371, 380, 386, 391, 393, 400, 412, 439, 500, 501, 507, 546, 552, 555, 565, 571, 581, 596, 601, 606], "ζ = 3/2": [64, 67, 74, 79, 83, 85, 90, 91, 92, 101, 104, 104, 114, 115, 119, 128, 135, 137, 138, 140, 143, 154, 158, 170, 175, 179, 198, 202, 213, 233, 252, 256, 276, 277, 278, 286, 294, 301, 307, 313, 328, 332, 342, 349, 350, 354, 373, 383, 386, 390, 397, 401, 412, 439, 497, 500, 508, 540, 552, 554, 566, 579, 579, 595, 599, 607]}, "(ζ, ζ, 0)": {"ζ = 0": [0, 0, 0, 86, 91, 91, 92, 92, 92, 92, 106, 114, 114, 116, 116, 133, 135, 135, 141, 141, 143, 149, 170, 188, 197, 197, 201, 203, 216, 216, 254, 255, 273, 277, 277, 284, 297, 298, 301, 328, 333, 335, 335, 351, 359, 370, 370, 371, 372, 384, 392, 405, 408, 455, 495, 498, 498, 534, 542, 557, 557, 577, 577, 594, 601, 618], "ζ = 1/3*": [46, 58, 72, 81, 85, 88, 90, 96, 99, 102, 102, 104, 110, 112, 119, 126, 127, 134, 137, 140, 143, 157, 169, 173, 182, 186, 199, 203, 213, 229, 253, 255, 276, 276, 282, 288, 289, 301, 306, 316, 328, 335, 338, 351, 352, 358, 368, 381, 383, 392, 393, 399, 413, 444, 497, 499, 505, 539, 552, 554, 559, 578, 580, 598, 600, 609], "ζ = 1/2": [64, 67, 74, 79, 83, 85, 90, 91, 92, 101, 104, 104, 114, 115, 119, 128, 135, 137, 138, 140, 143, 154, 158, 170, 175, 179, 198, 202, 213, 233, 252, 256, 276, 277, 278, 286, 294, 301, 307, 313, 328, 332, 342, 349, 350, 354, 373, 383, 386, 390, 397, 401, 412, 439, 497, 500, 508, 540, 552, 554, 566, 579, 579, 595, 599, 607]}, "(0, 0, ζ)": {"ζ = 0": [0, 0, 0, 86, 91, 91, 92, 92, 92, 93, 114, 114, 116, 116, 128, 133, 135, 135, 135, 141, 141, 149, 149, 170, 197, 197, 201, 203, 216, 216, 254, 254, 273, 277, 277, 284, 297, 298, 298, 333, 333, 335, 335, 357, 359, 370, 370, 371, 371, 384, 384, 408, 419, 455, 495, 495, 534, 542, 542, 557, 557, 577, 577, 594, 601, 606], "ζ = 3/4*": [51, 51, 77, 77, 80, 92, 93, 93, 104, 104, 104, 108, 115, 119, 119, 119, 131, 131, 140, 140, 149, 149, 160, 165, 181, 182, 182, 203, 218, 218, 257, 257, 273, 273, 273, 294, 296, 296, 310, 316, 316, 333, 351, 351, 366, 366, 374, 374, 382, 391, 391, 396, 425, 434, 503, 503, 511, 536, 536, 567, 567, 579, 584, 584, 600, 606], "ζ = 3/2": [82, 82, 82, 82, 84, 84, 102, 102, 102, 102, 110, 110, 110, 110, 124, 124, 131, 131, 138, 138, 138, 138, 154, 154, 184, 184, 201, 201, 201, 201, 261, 261, 261, 261, 291, 291, 317, 317, 317, 317, 327, 327, 343, 343, 343, 343, 366, 366, 388, 388, 388, 388, 433, 433, 532, 532, 532, 532, 535, 535, 578, 578, 578, 578, 605, 605]}}, "density_of_states": {"bin_width_cm-1": 40, "percent_of_modes": [0, 5, 17, 12, 7, 4, 7, 7, 10, 10, 2, 1, 4, 5, 6, 3]}, "mean_frequency_cm-1": 282, "mean_frequency_by_element_cm-1": {"Ba": 112, "Mg": 286, "Pt": 190, "O": 382}, "debye_temperature_of_the_mean_frequency_K": 542, "widest_gap_cm-1": 40, "branch_groups": [{"branches": 30, "range_cm-1": [0, 233], "kinetic_energy_percent": {"Ba": 59, "O": 23, "Pt": 16}}, {"branches": 24, "range_cm-1": [252, 455], "kinetic_energy_percent": {"O": 74, "Mg": 22}}, {"branches": 12, "range_cm-1": [495, 618], "kinetic_energy_percent": {"O": 94}}], "zero_point_energy_meV_per_atom": 52.5, "vibrational_free_energy_meV_per_atom": {"50 K": 52, "100 K": 50, "200 K": 37, "298 K": 16, "600 K": -88, "1000 K": -283}, "vibrational_entropy_J_per_K_mol_atoms": {"50 K": 2.1, "100 K": 7.2, "200 K": 16.9, "298 K": 24.6, "600 K": 40.4, "1000 K": 52.7}, "isochoric_heat_capacity_J_per_K_mol_atoms": {"50 K": 4.6, "100 K": 10.4, "200 K": 17.6, "298 K": 20.8, "600 K": 23.7, "1000 K": 24.5}, "isochoric_specific_heat_at_298_K_J_per_g_K": 0.315, "mean_on_site_force_constant_N_per_m": {"Ba": 115, "Mg": 125, "Pt": 641, "O": 156}, "rms_displacement_along_one_axis_at_298_K_Å": {"Ba": 0.079, "Mg": 0.079, "Pt": 0.058, "O": 0.086}, "rms_displacement_along_one_axis_at_0_K_Å": {"Ba": 0.035, "Mg": 0.052, "Pt": 0.026, "O": 0.058}, "rms_displacement_by_axis_at_298_K_Å": {"Ba": {"c": 0.082, "perpendicular to c": 0.077}, "Mg": {"c": 0.075, "perpendicular to c": 0.082}, "Pt": {"c": 0.056, "perpendicular to c": 0.059}, "O": {"c": 0.085, "perpendicular to c": 0.087}}}, "structure": {"cell": {"a": 10.156, "c": 11.356}, "sites": [["Ba", "18e", 0.3633, 0, 0.25], ["Mg", "6a", 0, 0, 0.25], ["Pt", "6b", 0, 0, 0], ["O", "36f", 0.0172, 0.1619, 0.3836]], "relaxed_in": "r²SCAN", "starting_structure": "a guess, made by putting other elements into another crystal's structure, and relaxing or resizing it with learned potentials"}, "ground_state": {"method": "r²SCAN", "program": "dft", "energy_above_hull_meV_per_atom": 0, "magnetic_order": "none"}, "notes_on_the_results": {"notes": ["The zone's boundary is listed only where a wave doubles the cell. The softest mode there has 67% of its kinetic energy on Ba, 21% on Pt and 10% on O, and moves the atoms mostly perpendicular to c. Ba moves furthest."]}, "run_times": {"this_property": ["r²SCAN single point (22 atoms, 4×4×4 k-mesh): 18 s on 4 vCPUs (AMD EPYC).", "r²SCAN single point, 56 runs: from 12 s (22 atoms, 4×4×4 k-mesh) to 43 s (44 atoms, 32 k-points) on 16 vCPUs (AMD EPYC), summing to 21 min.", "r²SCAN DFPT permittivity and Born charges with their ground state (22 atoms, 32 k-points, further k-points of its own for the field's response): 13 s on 16 vCPUs (AMD EPYC).", "phonopy, phonon spectrum and thermal properties from given force constants (22 atoms): 5 s on 4 vCPUs (AMD EPYC).", "phonopy, phonon density of states from given force constants (22 atoms): 3 s on 4 vCPUs (AMD EPYC).", "phonopy, phonon dispersion from given force constants (22 atoms): 2 s on 4 vCPUs (AMD EPYC).", "Together these used 5.7 vCPU-hours."]}}